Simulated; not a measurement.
{"series": "Selective deposition: MoOCl₄ [tetrachlorooxomolybdenum] on a layer of SiMe₂(NMe₂)₂ [bis(dimethylamino)dimethylsilane] on each surface", "what_changes": "the surface", "about": "These values are gathered from the members' own records, and the series may have further members that aren't given here. A pair of members is compared in the methods that have both. The methods disagree on it if two put it in opposite orders, each by more than any stated margin, and it's otherwise too close to tell if one is within that margin. Signs are counted likewise. A percentage is null where the mean size is within the margin. Agreement between methods doesn't show that they're right.", "quantities": [{"quantity": "the whole precursor's adsorption energy on the full layer, in eV", "methods_and_checks": ["Plane-wave PAW DFT on slabs in the DFT code. Learned potentials proposed the structures, r²SCAN+rVV10 converged them, and any other method is a single point on those. Energies have no zero-point terms. Each member has the fastest of its searched reactions, by transition-state theory at 250 °C and 10 Pa, so the sort can change along the series. A product can fall back until its by-product leaves, or until a further step uses it up, which is assumed to take a second. An H atom that splits off an arriving molecule on a metal is assumed not to return. The layer is one packing in a small periodic cell, on an ideal slab, and a missing molecule repeats in every cell. A real layer has a range of gaps, and boundaries and dirt, and can spread aside to make room. A co-reactant can also change it, as by hydrolysing a silane's remaining ligands. So these numbers don't say whether a real film grows. No barrier in a layer has been checked against a measurement. Forty cases on layers were searched again, from another seed and with twice the effort. In r²SCAN+rVV10, 76 bound states moved by 0.06 eV on average (5% of the binding), and three were lower by 0.2 to 0.9 eV. 126 reactions' tops moved by 0.15 eV (13% of their mean distance from the gas's level): 12 were lower by 0.2 to 1.3 eV, and 14 higher by 0.2 to 1.0. So the fastest rate at 250 °C moved over a hundredfold on 17 of 75 faces. Both searches share their potentials and their rules for sites, and can miss the same path. These are calculated steps on ideal slabs, and no forecast of whether or where a film grows, even where the methods agree. A rule that we built on such steps called 22 of 50 published cases of selective deposition rightly (44%), where always saying “no selectivity” gets 25."], "members": [{"member": "amorphous Al₂O₃ with 7.2 OH per nm²", "r²SCAN+rVV10": -0.74, "rev-vdW-DF2": -0.67, "optB88-vdW": -0.91, "HSE06-D3(BJ)": -0.72}, {"member": "amorphous SiO₂ with 4.1 OH per nm²", "note": "It's held by a transfer of charge, with no bond, and so this depends on its coverage.", "r²SCAN+rVV10": -0.87, "rev-vdW-DF2": -0.81, "optB88-vdW": -1.06, "HSE06-D3(BJ)": -0.91}, {"member": "bare Mo(110)", "note": "It's held by a transfer of charge, with no bond, and so this depends on its coverage.", "r²SCAN+rVV10": -3.01, "rev-vdW-DF2": -2.53, "optB88-vdW": -2.8}, {"member": "bare TiN(100)", "r²SCAN+rVV10": -5.83, "rev-vdW-DF2": -4.72, "optB88-vdW": -5.0}, {"member": "bare W(110)", "note": "No sound bound state of the whole precursor was found, but a pose reacted as DFT relaxed it."}], "agreement": {"margin": 0.1, "all methods": {"on_each_member's_sign": {"agree": 4, "disagree": 0}, "on_each_pair's_order": {"agree": 6, "disagree": 0}}, "rev-vdW-DF2 against r²SCAN+rVV10": {"on_each_member's_sign": {"agree": 4, "disagree": 0}, "on_each_pair's_order": {"agree": 6, "disagree": 0}, "mean_difference": 0.43, "mean_absolute_difference_as_percent_of_the_mean_size": 16.5, "mean_absolute_difference_in_changes_between_members_as_percent_of_their_mean_size": 20.4}, "optB88-vdW against r²SCAN+rVV10": {"on_each_member's_sign": {"agree": 4, "disagree": 0}, "on_each_pair's_order": {"agree": 6, "disagree": 0}, "mean_difference": 0.17, "mean_absolute_difference_as_percent_of_the_mean_size": 13.4, "mean_absolute_difference_in_changes_between_members_as_percent_of_their_mean_size": 19.8}, "HSE06-D3(BJ) against r²SCAN+rVV10": {"on_each_member's_sign": {"agree": 2, "disagree": 0}, "on_each_pair's_order": {"agree": 1, "disagree": 0}, "mean_difference": -0.01, "mean_absolute_difference_as_percent_of_the_mean_size": 3.7, "mean_absolute_difference_in_changes_between_members_as_percent_of_their_mean_size": 46.2}}}, {"quantity": "the energy of the fastest reaction's top on the full layer, from the reactants, in eV", "methods_and_checks": ["Plane-wave PAW DFT on slabs in the DFT code. Learned potentials proposed the structures, r²SCAN+rVV10 converged them, and any other method is a single point on those. Energies have no zero-point terms. Each member has the fastest of its searched reactions, by transition-state theory at 250 °C and 10 Pa, so the sort can change along the series. A product can fall back until its by-product leaves, or until a further step uses it up, which is assumed to take a second. An H atom that splits off an arriving molecule on a metal is assumed not to return. The layer is one packing in a small periodic cell, on an ideal slab, and a missing molecule repeats in every cell. A real layer has a range of gaps, and boundaries and dirt, and can spread aside to make room. A co-reactant can also change it, as by hydrolysing a silane's remaining ligands. So these numbers don't say whether a real film grows. No barrier in a layer has been checked against a measurement. Forty cases on layers were searched again, from another seed and with twice the effort. In r²SCAN+rVV10, 76 bound states moved by 0.06 eV on average (5% of the binding), and three were lower by 0.2 to 0.9 eV. 126 reactions' tops moved by 0.15 eV (13% of their mean distance from the gas's level): 12 were lower by 0.2 to 1.3 eV, and 14 higher by 0.2 to 1.0. So the fastest rate at 250 °C moved over a hundredfold on 17 of 75 faces. Both searches share their potentials and their rules for sites, and can miss the same path. These are calculated steps on ideal slabs, and no forecast of whether or where a film grows, even where the methods agree. A rule that we built on such steps called 22 of 50 published cases of selective deposition rightly (44%), where always saying “no selectivity” gets 25."], "members": [{"member": "amorphous Al₂O₃ with 7.2 OH per nm²", "note": "O–H* + MoOCl₄ → O–MoOCl₃* + HCl. Its top is a constrained structure, and no saddle. Somewhere on its path other bonds changed too, or an inhibitor was pushed up. Its products apart lie higher still.", "r²SCAN+rVV10": -0.79, "rev-vdW-DF2": -0.44, "optB88-vdW": -0.77, "HSE06-D3(BJ)": -0.96}, {"member": "amorphous SiO₂ with 4.1 OH per nm²", "note": "O–H* + MoOCl₄ → O–MoOCl₃* + HCl.", "r²SCAN+rVV10": 0.28, "rev-vdW-DF2": 0.56, "optB88-vdW": 0.32, "HSE06-D3(BJ)": 0.57}, {"member": "bare Mo(110)", "note": "MoOCl₄ → MoOCl₃* + Cl*. It's taken to have no barrier, which DFT didn't test. Its product has a MoOCl₃ with no bond to the face or the layer. Whether that would stay wasn't calculated. Somewhere on its path inhibitors have moved across the face, with no barrier calculated for that."}, {"member": "bare TiN(100)", "note": "MoOCl₄ → MoOCl₃* + Cl*.", "r²SCAN+rVV10": -4.87, "rev-vdW-DF2": -3.85, "optB88-vdW": -4.19}, {"member": "bare W(110)", "note": "MoOCl₄ → MoOCl₃* + Cl*, where the product has changes beyond this equation (1 more Cl parted from the Mo and 1 Si–O bond formed with an inhibitor's Si). Its top is a constrained structure, and no saddle. Somewhere on its path other bonds changed too, or an inhibitor was pushed up.", "r²SCAN+rVV10": -4.65, "rev-vdW-DF2": -3.95, "optB88-vdW": -4.1}], "agreement": {"margin": 0.1, "all methods": {"on_each_member's_sign": {"agree": 4, "disagree": 0}, "on_each_pair's_order": {"agree": 5, "disagree": 0, "too_close_to_tell": 1}}, "rev-vdW-DF2 against r²SCAN+rVV10": {"on_each_member's_sign": {"agree": 4, "disagree": 0}, "on_each_pair's_order": {"agree": 5, "disagree": 0, "too_close_to_tell": 1}, "mean_difference": 0.588, "mean_absolute_difference_as_percent_of_the_mean_size": 22.2, "mean_absolute_difference_in_changes_between_members_as_percent_of_their_mean_size": 13.3}, "optB88-vdW against r²SCAN+rVV10": {"on_each_member's_sign": {"agree": 4, "disagree": 0}, "on_each_pair's_order": {"agree": 5, "disagree": 0, "too_close_to_tell": 1}, "mean_difference": 0.323, "mean_absolute_difference_as_percent_of_the_mean_size": 12.2, "mean_absolute_difference_in_changes_between_members_as_percent_of_their_mean_size": 12.9}, "HSE06-D3(BJ) against r²SCAN+rVV10": {"on_each_member's_sign": {"agree": 2, "disagree": 0}, "on_each_pair's_order": {"agree": 1, "disagree": 0}, "mean_difference": 0.06, "mean_absolute_difference_as_percent_of_the_mean_size": 43.0, "mean_absolute_difference_in_changes_between_members_as_percent_of_their_mean_size": 43.0}}}, {"quantity": "the whole precursor's adsorption energy on the layer with one molecule missing, in eV", "methods_and_checks": ["Plane-wave PAW DFT on slabs in the DFT code. Learned potentials proposed the structures, r²SCAN+rVV10 converged them, and any other method is a single point on those. Energies have no zero-point terms. Each member has the fastest of its searched reactions, by transition-state theory at 250 °C and 10 Pa, so the sort can change along the series. A product can fall back until its by-product leaves, or until a further step uses it up, which is assumed to take a second. An H atom that splits off an arriving molecule on a metal is assumed not to return. The layer is one packing in a small periodic cell, on an ideal slab, and a missing molecule repeats in every cell. A real layer has a range of gaps, and boundaries and dirt, and can spread aside to make room. A co-reactant can also change it, as by hydrolysing a silane's remaining ligands. So these numbers don't say whether a real film grows. No barrier in a layer has been checked against a measurement. Forty cases on layers were searched again, from another seed and with twice the effort. In r²SCAN+rVV10, 76 bound states moved by 0.06 eV on average (5% of the binding), and three were lower by 0.2 to 0.9 eV. 126 reactions' tops moved by 0.15 eV (13% of their mean distance from the gas's level): 12 were lower by 0.2 to 1.3 eV, and 14 higher by 0.2 to 1.0. So the fastest rate at 250 °C moved over a hundredfold on 17 of 75 faces. Both searches share their potentials and their rules for sites, and can miss the same path. These are calculated steps on ideal slabs, and no forecast of whether or where a film grows, even where the methods agree. A rule that we built on such steps called 22 of 50 published cases of selective deposition rightly (44%), where always saying “no selectivity” gets 25."], "members": [{"member": "amorphous Al₂O₃ with 7.2 OH per nm²", "r²SCAN+rVV10": -1.06, "rev-vdW-DF2": -0.76, "optB88-vdW": -1.03, "HSE06-D3(BJ)": -1.31}, {"member": "amorphous SiO₂ with 4.1 OH per nm²", "note": "It's held by a transfer of charge, with no bond, and so this depends on its coverage.", "r²SCAN+rVV10": -0.78, "rev-vdW-DF2": -0.64, "optB88-vdW": -0.98, "HSE06-D3(BJ)": -0.85}, {"member": "bare Mo(110)", "r²SCAN+rVV10": -6.62, "rev-vdW-DF2": -5.99, "optB88-vdW": -6.03}, {"member": "bare TiN(100)", "r²SCAN+rVV10": -6.59, "rev-vdW-DF2": -5.45, "optB88-vdW": -5.78}, {"member": "bare W(110)", "r²SCAN+rVV10": -6.07, "rev-vdW-DF2": -5.38, "optB88-vdW": -5.33}], "agreement": {"margin": 0.1, "all methods": {"on_each_member's_sign": {"agree": 5, "disagree": 0}, "on_each_pair's_order": {"agree": 7, "disagree": 0, "too_close_to_tell": 3}}, "rev-vdW-DF2 against r²SCAN+rVV10": {"on_each_member's_sign": {"agree": 5, "disagree": 0}, "on_each_pair's_order": {"agree": 8, "disagree": 0, "too_close_to_tell": 2}, "mean_difference": 0.58, "mean_absolute_difference_as_percent_of_the_mean_size": 13.7, "mean_absolute_difference_in_changes_between_members_as_percent_of_their_mean_size": 13.9}, "optB88-vdW against r²SCAN+rVV10": {"on_each_member's_sign": {"agree": 5, "disagree": 0}, "on_each_pair's_order": {"agree": 8, "disagree": 0, "too_close_to_tell": 2}, "mean_difference": 0.394, "mean_absolute_difference_as_percent_of_the_mean_size": 11.2, "mean_absolute_difference_in_changes_between_members_as_percent_of_their_mean_size": 15.9}, "HSE06-D3(BJ) against r²SCAN+rVV10": {"on_each_member's_sign": {"agree": 2, "disagree": 0}, "on_each_pair's_order": {"agree": 1, "disagree": 0}, "mean_difference": -0.16, "mean_absolute_difference_as_percent_of_the_mean_size": 17.4, "mean_absolute_difference_in_changes_between_members_as_percent_of_their_mean_size": 64.3}}}, {"quantity": "the energy of the fastest reaction's top on the layer with one molecule missing, from the reactants, in eV", "methods_and_checks": ["Plane-wave PAW DFT on slabs in the DFT code. Learned potentials proposed the structures, r²SCAN+rVV10 converged them, and any other method is a single point on those. Energies have no zero-point terms. Each member has the fastest of its searched reactions, by transition-state theory at 250 °C and 10 Pa, so the sort can change along the series. A product can fall back until its by-product leaves, or until a further step uses it up, which is assumed to take a second. An H atom that splits off an arriving molecule on a metal is assumed not to return. The layer is one packing in a small periodic cell, on an ideal slab, and a missing molecule repeats in every cell. A real layer has a range of gaps, and boundaries and dirt, and can spread aside to make room. A co-reactant can also change it, as by hydrolysing a silane's remaining ligands. So these numbers don't say whether a real film grows. No barrier in a layer has been checked against a measurement. Forty cases on layers were searched again, from another seed and with twice the effort. In r²SCAN+rVV10, 76 bound states moved by 0.06 eV on average (5% of the binding), and three were lower by 0.2 to 0.9 eV. 126 reactions' tops moved by 0.15 eV (13% of their mean distance from the gas's level): 12 were lower by 0.2 to 1.3 eV, and 14 higher by 0.2 to 1.0. So the fastest rate at 250 °C moved over a hundredfold on 17 of 75 faces. Both searches share their potentials and their rules for sites, and can miss the same path. These are calculated steps on ideal slabs, and no forecast of whether or where a film grows, even where the methods agree. A rule that we built on such steps called 22 of 50 published cases of selective deposition rightly (44%), where always saying “no selectivity” gets 25."], "members": [{"member": "amorphous Al₂O₃ with 7.2 OH per nm²", "note": "O–H* + MoOCl₄ → O–MoOCl₃* + HCl. Somewhere on its path other bonds changed too, or an inhibitor was pushed up.", "r²SCAN+rVV10": -0.95, "rev-vdW-DF2": -0.76, "optB88-vdW": -0.98, "HSE06-D3(BJ)": -1.03}, {"member": "amorphous SiO₂ with 4.1 OH per nm²", "note": "O–H* + MoOCl₄ → O–MoOCl₃* + HCl.", "r²SCAN+rVV10": 0.14, "rev-vdW-DF2": 0.35, "optB88-vdW": 0.09, "HSE06-D3(BJ)": 0.22}, {"member": "bare Mo(110)", "note": "MoOCl₄ → its products* (Mo–Cl parted). It's taken to have no barrier, which DFT didn't test."}, {"member": "bare TiN(100)", "note": "No further reaction was searched, since in the learned potential the precursor reacts freely with the face itself. The products of scission of its Mo–Cl bond didn't keep their bonds as DFT relaxed them."}, {"member": "bare W(110)", "note": "MoOCl₄ → MoOCl₃* + Cl*. It's taken to have no barrier, which DFT didn't test."}], "agreement": {"margin": 0.1, "all methods": {"on_each_member's_sign": {"agree": 1, "disagree": 0, "too_close_to_tell": 1}, "on_each_pair's_order": {"agree": 1, "disagree": 0}}, "rev-vdW-DF2 against r²SCAN+rVV10": {"on_each_member's_sign": {"agree": 2, "disagree": 0}, "on_each_pair's_order": {"agree": 1, "disagree": 0}, "mean_difference": 0.2, "mean_absolute_difference_as_percent_of_the_mean_size": 36.7, "mean_absolute_difference_in_changes_between_members_as_percent_of_their_mean_size": 1.8}, "optB88-vdW against r²SCAN+rVV10": {"on_each_member's_sign": {"agree": 1, "disagree": 0, "too_close_to_tell": 1}, "on_each_pair's_order": {"agree": 1, "disagree": 0}, "mean_difference": -0.04, "mean_absolute_difference_as_percent_of_the_mean_size": 7.3, "mean_absolute_difference_in_changes_between_members_as_percent_of_their_mean_size": 1.8}, "HSE06-D3(BJ) against r²SCAN+rVV10": {"on_each_member's_sign": {"agree": 2, "disagree": 0}, "on_each_pair's_order": {"agree": 1, "disagree": 0}, "mean_difference": 0.0, "mean_absolute_difference_as_percent_of_the_mean_size": 14.7, "mean_absolute_difference_in_changes_between_members_as_percent_of_their_mean_size": 14.7}}}]}